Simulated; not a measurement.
{"subject": "Segregation of Al in place of Hf, at charge -1, to the (-111) twin boundary of HfO2 (monoclinic)", "series": ["Guests in place of Hf at the (-111) twin boundary of HfO2 (monoclinic), in which the guest or its charge changes", "Al in place of Hf, at charge -1, at the grain boundaries of HfO2 (monoclinic), in which the boundary changes"], "method": "Plane-wave PAW r²SCAN, at a cutoff of 540 eV, with no spin–orbit coupling, zero-point energy or entropy. The periodic cell has 360 sites and one guest for every 1.32 nm² of the boundary, 11.9 Å from its images. Its size is fixed, and its second boundary is 17.0 Å away. The learned potential PET-MAD proposed forms at the boundary from 63 starts, and another from 100 more. r²SCAN relaxed 21 of those forms, mostly the likeliest to be lowest, and then 3 distortions of its lowest. The perfect crystal, in a cell of 240 sites, was searched likewise. Throughout, the perfect crystal included, the guest replaces one Hf atom. It may prefer another sort of site, which isn't compared here. A guest beside a vacancy wasn't tried, and a large one may lie lower there. Relaxations ran to 0.015 eV/Å, looser than the program's default, on 2 k-points with a Gaussian smearing of 0.01 eV. Each energy is a single point, with a search for lower electronic states, extrapolated to no smearing. The other cells' meshes are about as dense. The other methods are such single points on r²SCAN's lowest structures, scaled to their own volume of HfO2: HSE06 (510 eV, lengths × 1), DD-PBE0 (510 eV, lengths × 1.001) and PBEsol (510 eV, lengths × 0.9974). DD-PBE0 is the dielectric-dependent hybrid, with 22.0% of exact exchange, from r²SCAN's ε∞ of the crystal. The hybrids' search is the program's lighter one, without its test of stability. The cell's charge is fixed, on a uniform background. No energy or level is corrected for its images, whose effect only partly cancels between sites, and the boundary has no space charge of its own. Levels are one-electron energies, averaged over the k-points and counted from the perfect crystal's valence edge in the same method. Up to four near the gap are listed, if they lie in it or have a fifth of their weight near the guest. Neighbours are an element's atoms up to 1.25 times as far as its nearest. A segregation energy is a form's energy less that of the guest's lowest form in the perfect crystal, so a negative one means that the boundary binds it. For that, the perfect crystal's form was copied to places in the middle of a grain of the same cell and relaxed there, and their mean is the zero. The other methods take one copy, and are corrected by how far that lies from the mean in r²SCAN. Whether the guest would dissolve or precipitate isn't tested.", "known_errors": "In our tests on 5 cases in oxides, twice the area moved the lowest segregation energy by 0.07 eV on average (12% of the mean size, and at most 0.29 eV). Harder searches on other potentials found a form over 0.05 eV lower, in the bulk or at the boundary, in none of 12 random cases.", "lab_check": "Our segregation energies in oxides have no lab check, as we found no usable measurement.", "clean_boundary": {"method": "r²SCAN", "crystal": "monoclinic", "disorientation_deg": 105.09, "energy_J_m2": 0.937, "excess_volume_A": -0.03, "work_of_separation_J_m2": 1.58, "roomiest_hole_radius_A": 2.1, "roomiest_hole_radius_in_the_bulk_A": 2.03, "repeat_in_coincidence_cells": 1, "found_by": "A search of 1,698 trials on interatomic potentials, ranked by the learned PET-MAD, varied the grains' slide, the boundary's number of atoms and its repeat, at the crystal's composition. r²SCAN relaxed the lowest candidates, and this is the lowest of those that ended soundly, or the simplest that ties with it.", "electron's_potential_in_the_upper_grain_over_the_lower_eV": 0.12}, "gap_of_the_perfect_crystal_eV": {"r²SCAN": 4.59, "HSE06": 5.68, "DD-PBE0": 6.15, "PBEsol": 4.0}, "doubts": ["Some of these results are doubtful; see the notes after them."], "in_the_perfect_crystal": [{"form": "in place of Hf", "r²SCAN": {"site_without_the_guest": {"neighbours": "7 O at a mean 2.15 Å", "Voronoi_volume_A3": 9.2}, "guest_to_neighbours_A": {"O": [1.85, 1.93, 1.94, 2.08, 2.09, 2.11]}, "guest_Voronoi_volume_A3": 8.1, "largest_move_of_the_host_A": 0.3, "guest_Bader_charge_e": 2.6, "levels": [{"eV": 0.05, "filling": 1.0, "share_on_the_guest": 0.0, "share_within_3.2_A": 0.4}]}}], "in_a_grains_middle": [{"form": "in place of Hf", "r²SCAN": {"site_without_the_guest": {"neighbours": "7 O at a mean 2.15 Å", "Voronoi_volume_A3": 9.2}, "guest_to_neighbours_A": {"O": [1.84, 1.93, 1.96, 2.07, 2.09, 2.1]}, "guest_Voronoi_volume_A3": 8.1, "largest_move_of_the_host_A": 0.29, "guest_Bader_charge_e": 2.6, "levels": [{"eV": 0.11, "filling": 1.0, "share_on_the_guest": 0.0, "share_within_3.2_A": 0.19}, {"eV": 0.13, "filling": 1.0, "share_on_the_guest": 0.0, "share_within_3.2_A": 0.01}, {"eV": 0.14, "filling": 1.0, "share_on_the_guest": 0.0, "share_within_3.2_A": 0.04}, {"eV": 0.17, "filling": 1.0, "share_on_the_guest": 0.0, "share_within_3.2_A": 0.38}], "copies_from_their_mean_eV": [-0.01, -0.01, 0.01, 0.01]}, "HSE06": {"levels": [{"eV": 0.11, "filling": 1.0, "share_on_the_guest": 0.0, "share_within_3.2_A": 0.14}, {"eV": 0.12, "filling": 1.0, "share_on_the_guest": 0.0, "share_within_3.2_A": 0.06}, {"eV": 0.13, "filling": 1.0, "share_on_the_guest": 0.0, "share_within_3.2_A": 0.05}, {"eV": 0.17, "filling": 1.0, "share_on_the_guest": 0.0, "share_within_3.2_A": 0.38}]}}], "at_the_boundary": [{"form": "in place of Hf, 0.8 Å from the plane", "such_places_per_nm2": 2.28, "r²SCAN": {"site_without_the_guest": {"neighbours": "7 O at a mean 2.16 Å", "Voronoi_volume_A3": 9.4}, "guest_off_that_site_A": 0.47, "guest_to_neighbours_A": {"O": [1.8, 1.84, 1.86, 1.93]}, "guest_Voronoi_volume_A3": 9.0, "largest_move_of_the_host_A": 0.87, "guest_Bader_charge_e": 2.58, "levels": [{"eV": 0.15, "filling": 1.0, "share_on_the_guest": 0.0, "share_within_3.2_A": 0.12}, {"eV": 0.18, "filling": 1.0, "share_on_the_guest": 0.0, "share_within_3.2_A": 0.22}, {"eV": 0.24, "filling": 1.0, "share_on_the_guest": 0.0, "share_within_3.2_A": 0.1}, {"eV": 0.3, "filling": 1.0, "share_on_the_guest": 0.0, "share_within_3.2_A": 0.21}], "segregation_energy_eV": -0.6}, "HSE06": {"levels": [{"eV": 0.16, "filling": 1.0, "share_on_the_guest": 0.0, "share_within_3.2_A": 0.12}, {"eV": 0.18, "filling": 1.0, "share_on_the_guest": 0.0, "share_within_3.2_A": 0.21}, {"eV": 0.25, "filling": 1.0, "share_on_the_guest": 0.0, "share_within_3.2_A": 0.1}, {"eV": 0.3, "filling": 1.0, "share_on_the_guest": 0.0, "share_within_3.2_A": 0.2}]}}, {"form": "in place of Hf, 2.5 Å from the plane (the roomiest site)", "such_places_per_nm2": 2.28, "r²SCAN": {"site_without_the_guest": {"neighbours": "6 O at a mean 2.11 Å", "Voronoi_volume_A3": 9.8}, "guest_to_neighbours_A": {"O": [1.84, 1.88, 1.91, 1.94, 2.04]}, "guest_Voronoi_volume_A3": 8.8, "largest_move_of_the_host_A": 0.34, "guest_Bader_charge_e": 2.58, "levels": [{"eV": 0.17, "filling": 1.0, "share_on_the_guest": 0.0, "share_within_3.2_A": 0.08}, {"eV": 0.2, "filling": 1.0, "share_on_the_guest": 0.0, "share_within_3.2_A": 0.1}, {"eV": 0.22, "filling": 1.0, "share_on_the_guest": 0.0, "share_within_3.2_A": 0.06}, {"eV": 0.25, "filling": 1.0, "share_on_the_guest": 0.0, "share_within_3.2_A": 0.04}], "segregation_energy_eV": -0.55}}, {"form": "in place of Hf, 0.7 Å from the plane", "such_places_per_nm2": 2.28, "r²SCAN": {"site_without_the_guest": {"neighbours": "7 O at a mean 2.16 Å", "Voronoi_volume_A3": 9.7}, "guest_off_that_site_A": 0.68, "guest_to_neighbours_A": {"O": [1.8, 1.8, 1.81, 1.88]}, "guest_Voronoi_volume_A3": 9.5, "largest_move_of_the_host_A": 0.71, "guest_Bader_charge_e": 2.58, "levels": [{"eV": 0.11, "filling": 1.0, "share_on_the_guest": 0.0, "share_within_3.2_A": 0.02}, {"eV": 0.13, "filling": 1.0, "share_on_the_guest": 0.0, "share_within_3.2_A": 0.22}, {"eV": 0.2, "filling": 1.0, "share_on_the_guest": 0.0, "share_within_3.2_A": 0.23}], "segregation_energy_eV": -0.16}}, {"form": "in place of Hf, 1.3 Å from the plane (the tightest site)", "such_places_per_nm2": 2.28, "r²SCAN": {"site_without_the_guest": {"neighbours": "7 O at a mean 2.14 Å", "Voronoi_volume_A3": 9.2}, "guest_to_neighbours_A": {"O": [1.83, 1.93, 1.97, 2.01, 2.07, 2.07]}, "guest_Voronoi_volume_A3": 7.8, "largest_move_of_the_host_A": 0.64, "guest_Bader_charge_e": 2.6, "levels": [{"eV": 0.13, "filling": 1.0, "share_on_the_guest": 0.0, "share_within_3.2_A": 0.06}, {"eV": 0.2, "filling": 1.0, "share_on_the_guest": 0.0, "share_within_3.2_A": 0.07}, {"eV": 0.34, "filling": 1.0, "share_on_the_guest": 0.01, "share_within_3.2_A": 0.63}, {"eV": 0.57, "filling": 1.0, "share_on_the_guest": 0.0, "share_within_3.2_A": 0.61}], "segregation_energy_eV": -0.04}}, {"form": "in place of Hf, 0.6 Å from the plane", "such_places_per_nm2": 2.28, "r²SCAN": {"site_without_the_guest": {"neighbours": "7 O at a mean 2.15 Å", "Voronoi_volume_A3": 9.5}, "guest_off_that_site_A": 0.32, "guest_to_neighbours_A": {"O": [1.83, 1.89, 1.92, 2.01, 2.13, 2.16]}, "guest_Voronoi_volume_A3": 8.3, "largest_move_of_the_host_A": 0.61, "guest_Bader_charge_e": 2.59, "levels": [{"eV": 0.12, "filling": 1.0, "share_on_the_guest": 0.0, "share_within_3.2_A": 0.13}, {"eV": 0.18, "filling": 1.0, "share_on_the_guest": 0.0, "share_within_3.2_A": 0.16}, {"eV": 0.25, "filling": 1.0, "share_on_the_guest": 0.0, "share_within_3.2_A": 0.45}, {"eV": 0.3, "filling": 1.0, "share_on_the_guest": 0.0, "share_within_3.2_A": 0.61}], "segregation_energy_eV": 0.0}}, {"form": "in place of Hf, 3.7 Å from the plane", "such_places_per_nm2": 2.28, "r²SCAN": {"site_without_the_guest": {"neighbours": "7 O at a mean 2.15 Å", "Voronoi_volume_A3": 9.2}, "guest_to_neighbours_A": {"O": [1.83, 1.96, 1.97, 2.03, 2.07, 2.16]}, "guest_Voronoi_volume_A3": 8.2, "largest_move_of_the_host_A": 0.52, "guest_Bader_charge_e": 2.6, "levels": [{"eV": 0.11, "filling": 1.0, "share_on_the_guest": 0.0, "share_within_3.2_A": 0.01}, {"eV": 0.14, "filling": 1.0, "share_on_the_guest": 0.0, "share_within_3.2_A": 0.1}, {"eV": 0.18, "filling": 1.0, "share_on_the_guest": 0.0, "share_within_3.2_A": 0.24}, {"eV": 0.27, "filling": 1.0, "share_on_the_guest": 0.0, "share_within_3.2_A": 0.43}], "segregation_energy_eV": 0.01}}], "lowest_form": {"segregation_energy_eV": {"r²SCAN": -0.6, "HSE06": -0.65, "DD-PBE0": -0.64, "PBEsol": -0.52}, "agreement": "The methods agree on the sign. In r²SCAN, HSE06, DD-PBE0 and PBEsol the boundary binds the guest. They span 0.13 eV, or 20% of the largest."}, "structure": {"about": "The lowest form at the boundary, relaxed in r²SCAN, in Å, from the guest outwards. The boundary is normal to z.", "cell": [[10.233, -6.527, 0.0], [9.952, 6.527, 0.0], [3.035, 1.275, 31.442]], "atoms": "Al 0.00 0.00 0.00; O 1.32 1.21 0.14; O 0.18 -0.72 1.68; O -1.44 1.11 -0.42; O 1.41 -1.10 -0.74; O -1.89 -1.23 0.40; O -0.18 0.21 -2.60; Hf -1.75 -0.94 2.56; Hf 3.23 0.29 -0.10; O -1.58 1.14 2.71; O 0.17 3.08 -1.30; Hf -3.34 0.23 -0.12; Hf 1.70 -0.72 -2.92; O -0.29 -3.24 -1.43; Hf 1.49 3.26 0.18; O 2.97 -0.02 2.05; O -0.54 3.40 1.13; Hf 1.44 -0.92 3.27; O -3.00 -0.39 -2.12; Hf -1.76 3.24 -0.46; Hf 1.71 -3.28 -0.54; Hf -1.72 -3.35 0.13; O 1.99 1.44 -2.88; Hf -0.03 2.22 -3.17; O 1.22 1.27 3.60; O -3.30 2.29 0.69; Hf -0.31 2.70 3.05; Hf -1.74 -0.68 -3.69; O 3.61 -0.53 -2.04; O -1.55 -3.11 2.34; O 3.41 2.35 0.73; O -3.71 -0.07 2.01; O 0.20 -4.16 0.79; O -0.49 -1.01 4.17; O 1.84 -2.90 -2.75; O 2.95 -3.18 1.11; O 1.67 3.44 2.35; O 0.21 -1.64 -4.25; O 1.24 -2.95 3.25; Hf 3.18 2.02 2.85; O -1.78 3.51 -2.66; O -2.00 1.48 -4.07; O 4.68 -1.13 0.48; O -3.09 -3.52 -1.33; Hf -3.53 1.99 2.84; O -1.99 -2.73 -3.66; Hf -0.05 -3.62 -3.44; O -3.76 -3.20 1.10; O -4.91 -1.13 -0.76; O 2.92 4.08 -1.09; O 5.05 1.16 -0.62; O 3.66 -3.49 -1.30; O -2.27 3.56 3.25; Hf -0.04 -4.50 2.86; O -3.29 -1.82 3.82; O 1.28 3.80 -3.64; O 3.44 -1.82 3.82; O 2.98 -0.75 -4.55; O -5.41 1.13 0.08; O 0.23 1.82 -5.24; O 1.20 5.42 0.49; Hf 3.18 2.93 -3.55; Hf 4.94 -0.92 2.61; O -3.83 4.06 -1.06; O 1.89 -5.35 -0.60; O -1.72 5.40 -0.76; O 1.69 -0.71 5.43; O -0.54 2.40 5.23; Hf -4.92 -0.73 -2.94; O -4.76 1.43 -2.95; Hf -3.55 2.91 -3.58; Hf 3.20 -3.83 3.03; O 5.15 1.13 2.69; O -3.72 -0.78 -4.58; Hf -5.01 -3.27 -0.49; Hf 4.99 -3.34 0.17; Hf -3.52 -3.83 3.04; O -1.51 -0.48 -5.86; O -0.08 4.72 3.83; O -3.34 1.55 4.84; Hf 1.45 1.48 5.74; O 3.40 1.55 4.85; Hf 4.92 -0.70 -3.64; Hf 0.04 -6.22 -0.10; O -1.34 -5.21 -3.14; Hf -5.26 -0.94 3.26; Hf -3.26 -4.32 -3.21; Hf -0.29 -1.46 6.15; O 1.93 -5.39 2.70; Hf 1.44 5.62 2.62; O 4.75 1.45 -4.00; O -4.98 -2.94 -2.71; O 5.19 -3.11 2.32; Hf 6.54 -0.33 -0.31; O 4.47 3.56 3.25; O 4.76 -2.73 -3.67; Hf -1.72 1.71 -6.15; O 1.53 -5.06 -4.00; Hf 0.00 -1.90 -6.39; O -5.50 1.24 3.57; O -2.24 -0.57 6.34; O -1.58 -3.01 5.83; O -6.54 -0.87 1.67; O 1.30 -0.34 -6.73; Hf -6.86 -0.29 -0.30; O -0.22 -3.92 -5.64; O 3.01 2.62 -5.60; Hf -2.05 1.47 6.43; O 0.17 -4.98 4.86; O -0.06 0.55 6.95; O 6.55 0.10 -2.44; O 1.64 3.52 5.83; Hf 3.19 -2.12 5.99; O 1.96 -2.78 -6.26; O 6.90 -0.87 1.67; Hf 1.49 1.69 -6.83; O -3.73 2.63 -5.63; Hf -3.54 -2.12 5.99; O -6.85 0.13 -2.46; O -0.48 5.66 -4.56; O 2.97 -4.14 5.22; Hf 3.23 -1.22 -6.54; O 1.22 -2.87 6.73; O -5.04 -0.71 5.43; Hf -0.32 4.42 6.00; O -1.56 3.74 -6.30; Hf -3.48 -1.22 -6.57; O 6.24 -0.99 4.18; O -3.03 -4.71 -5.27; O 4.49 -0.57 6.35; Hf -6.76 2.24 -3.19; O 5.19 -0.49 -5.82; O -1.98 -2.64 -7.15; O -0.43 1.58 -7.74; O -6.48 -1.58 -4.27; Hf -5.28 1.48 5.72; O 2.74 1.41 7.33; Hf 1.77 -4.82 -6.12; O -2.29 3.66 6.74; O -3.25 0.80 -7.35; O 8.00 1.12 0.10; Hf 4.68 1.47 6.43; Hf 5.01 1.70 -6.14; O 3.48 0.79 -7.35; O 1.26 3.89 -7.15; Hf 1.46 -5.05 6.43; O 6.97 -1.60 -4.26; O 5.15 -3.01 5.83; O -4.78 -2.78 -6.28; O -7.21 -1.00 4.18; Hf -0.26 5.30 -6.57; O 6.19 2.39 5.23; O -4.00 1.41 7.32; Hf 2.94 5.07 6.16; Hf -1.73 -4.83 -6.83; O -6.51 1.79 -5.24; O -0.53 -1.77 8.35; O -5.43 -0.33 -6.76; O 0.21 -2.31 -8.40; O 0.99 5.96 6.35; Hf -5.26 1.70 -6.84; O 7.94 1.25 3.59; Hf 8.18 -0.93 3.27; O 4.45 3.66 6.74; O -0.11 3.94 8.00; O -1.81 1.69 8.58; O -0.49 -5.12 7.33; O 4.75 -2.63 -7.15; Hf 6.44 -1.46 6.16; O -3.34 -2.59 7.99; Hf 8.52 -0.75 -2.95; O 3.39 -2.59 7.99; O 1.67 -0.61 8.92; Hf -0.29 0.25 9.11; Hf -8.47 -0.69 -3.67; O 0.26 -5.75 -7.36; O 1.74 1.92 -8.99; O 3.01 -1.50 -8.77; Hf 1.45 -2.65 8.90; Hf 6.72 -1.86 -6.40; Hf -6.72 -1.86 -6.40; O -1.54 -0.38 -9.42; O -3.71 -1.50 -8.78; O 6.67 0.55 6.96; O 0.97 1.81 9.50; O -6.79 0.55 6.95; Hf -1.73 -2.41 -9.29; Hf -0.24 1.18 -9.73; Hf 2.94 0.94 9.31; O 9.70 -0.01 2.05; Hf -2.05 3.88 8.90; O -3.30 4.23 -8.40; O 2.70 4.76 8.35; O -9.76 -0.42 -2.11; O 1.70 -4.83 8.59; O 4.92 1.69 8.59; O 8.41 -0.71 5.44; Hf 3.24 0.51 -9.53; Hf -3.79 0.93 9.31; O 6.28 1.58 -7.74; Hf 8.18 1.48 5.74; O -2.27 -0.48 9.83; O -8.25 -0.47 -5.84; O -0.49 5.02 -8.78; Hf -2.04 -2.67 9.55; Hf -3.49 0.51 -9.53; O -1.49 -4.60 -8.98; Hf 1.50 4.11 -9.29; O -5.06 -0.62 8.92; O -2.19 2.07 -9.86; Hf 1.51 -2.42 -9.97; O 1.27 -0.23 -10.29; Hf 1.18 3.86 9.56; O -5.00 1.93 -8.98; O 8.03 -0.33 -6.72; O 6.20 -1.77 8.36; O -7.18 1.60 -7.73; O -0.07 -3.56 10.13; O 5.19 -0.38 -9.43; Hf 4.68 3.87 8.90; O 4.46 -0.48 9.83; Hf 4.99 -2.40 -9.28; O -6.52 -2.31 -8.40; O 1.31 -4.46 -9.87; Hf -2.00 4.10 -9.97; Hf 4.68 -2.67 9.56; O -0.01 3.19 -10.51; O 3.15 2.96 10.14; O 4.54 2.07 -9.87; O -0.05 -0.41 11.06; O -3.58 2.96 10.14; Hf 6.43 0.25 9.12; O -0.43 -2.51 -10.87; O 2.72 -2.71 10.51; O -0.78 3.81 10.51; O -5.75 1.81 9.50; Hf 0.02 -6.02 -9.53; O -3.23 -3.34 -10.51; Hf -7.02 0.25 9.12; Hf -5.22 -2.42 -9.98; O 3.49 -3.34 -10.50; O -4.01 -2.71 10.51; O 0.95 6.05 9.83; O -5.46 -0.23 -10.29; Hf 6.49 1.18 -9.73; O 2.73 0.62 11.45; O -0.47 0.89 -11.93; O -3.29 0.10 -11.54; Hf -6.97 1.18 -9.72; O 3.44 0.10 -11.55; O -1.81 -2.46 11.69; O -4.00 0.62 11.45; Hf -2.09 -0.27 11.99; O -3.94 4.01 -10.87; O 8.39 -0.62 8.93; O -1.88 1.80 12.08; O 7.70 1.81 9.50; O 1.75 -2.20 -12.13; O 1.42 4.07 11.69; Hf 1.52 -0.01 -12.44; O -8.27 -0.38 -9.42; Hf 1.17 -0.32 12.65; O 1.71 2.03 -12.52; Hf 4.64 -0.27 11.99; Hf -0.37 -3.87 12.27; Hf 2.86 2.66 12.27; Hf -0.45 3.25 12.49; O 4.92 -2.46 11.69; O 6.68 -0.41 11.06; O 1.02 1.76 12.81; O -6.78 -0.41 11.06; O -1.75 4.33 -12.12; Hf -0.24 2.91 -12.69; O 8.00 -0.23 -10.29; O 1.62 -4.73 12.08; O 4.85 1.79 12.08; Hf -3.87 2.66 12.27; Hf -0.22 -2.97 -12.86; O 1.10 -2.47 12.94; O -7.16 -2.51 -10.88; Hf 3.06 -3.28 12.48; Hf -2.01 -0.01 -13.13; O -4.98 -2.20 -12.13; O -2.17 -2.05 -13.01; O -1.52 -4.50 -12.52; Hf 9.67 0.94 9.31; Hf -5.21 0.00 -12.43; O -0.78 -0.11 13.48; O 6.26 0.89 -11.93; Hf 1.14 6.25 11.99; Hf 3.26 -3.61 -12.69; Hf -3.46 -3.61 -12.69; O -5.02 2.03 -12.52; O 3.20 -1.13 13.25; O 0.00 -0.93 -13.66; O -3.53 -1.13 13.24; O -2.41 4.05 12.94; O -2.19 2.17 -13.42; Hf -5.55 -0.32 12.65; Hf -3.73 3.56 -12.86; O 4.56 -2.05 -13.02; Hf 4.72 -0.01 -13.13; O -7.20 0.89 -11.93; O -5.70 1.76 12.81; Hf -1.70 -6.53 -12.43; O 1.31 -4.35 -13.42; O 4.32 4.05 12.94; O -0.30 5.40 13.25; O 2.78 -0.09 -14.05; Hf 6.28 3.25 12.48; O -3.95 -0.09 -14.05; O -0.87 -3.08 14.28; O 5.95 -0.11 13.48; O 9.46 0.62 11.46; O 2.35 3.45 14.28; O 0.01 2.46 -14.69; Hf -6.95 -2.97 -12.86; Hf 7.90 -0.32 12.65; O -0.53 2.82 14.64; O 1.11 -0.62 14.87; O 7.75 1.76 12.81; O -5.41 -4.35 -13.42; O -6.73 -0.93 -13.66; O 6.73 -0.93 -13.66; O -10.01 0.10 -11.54; O -1.74 0.22 -15.26; O -0.43 -3.25 -15.01; Hf -0.63 0.73 15.34; O -2.64 1.54 15.07; O 2.97 -3.71 14.64; Hf 1.04 -2.83 15.13; O -7.50 -0.11 13.48; O -3.21 -4.07 -14.69; O 4.09 1.54 15.07; O 5.86 -3.08 14.28; Hf -0.15 -1.23 -15.70; Hf -2.47 3.70 15.13; Hf -8.74 -0.01 -13.13; O 1.77 -2.10 -15.61; O -3.94 3.27 -15.01; Hf -1.95 2.38 -15.59; O 0.86 -4.99 15.07; O -8.90 -2.05 -13.02; O -5.61 -0.62 14.87; O 4.99 0.22 -15.26; Hf 4.26 3.70 15.13; O 6.20 2.82 14.64; Hf 1.55 -4.15 -15.59; O -1.73 4.42 -15.61; O -6.72 2.46 -14.69; O -4.96 -2.10 -15.61; Hf 6.10 0.73 15.34; O 7.84 -0.62 14.87; Hf -5.17 -4.15 -15.59; O -7.16 -3.25 -15.01; Hf -7.36 0.73 15.34; Hf 6.58 -1.23 -15.70; Hf -6.88 -1.23 -15.70; O -8.47 0.22 -15.26; O -10.68 -0.09 -14.05"}, "notes_on_the_results": {"doubts": ["The cell's two grains differ in potential. The zero is in the one at smaller z, and against the other every segregation energy would change by about -0.1 eV."]}, "run_times": ["relaxations with the learned potential PET-MAD, which propose the guest's sites, 2 runs (240 to 360 atoms): 507 to 1,549 s each on 16 vCPUs (AMD EPYC, Intel Xeon).", "r²SCAN relaxation, 8 runs (240 atoms): 183 to 1,000 s each on 16 vCPUs (AMD EPYC, Intel Xeon, Intel Xeon 6975P-C).", "r²SCAN single point, with a search for lower electronic states, in the DFT code, 2 runs (240 to 360 atoms): 31 to 58 s each on one H200.", "drawing starts for a learned potential, 2 runs (240 to 360 atoms): 3 to 20 s each on 4 vCPUs (AMD EPYC, Intel Xeon).", "relaxations with a learned potential, and not DFT, 2 runs (240 to 360 atoms): 2 to 25 s each on one shared H100.", "r²SCAN single point, with a search for lower electronic states, in the DFT code, 11 runs (240 to 360 atoms): 26 to 65 s each on one H100.", "r²SCAN relaxation, 25 runs (360 atoms): 319 to 2,187 s each on 32 vCPUs (AMD EPYC, Intel Xeon).", "r²SCAN relaxation, 24 runs (360 atoms): 21 to 33 s each on one H100.", "r²SCAN band edges of the perfect crystal (12 atoms): 5 s on 16 vCPUs (AMD EPYC).", "HSE06 stresses of the perfect crystal, for its lattice, in the DFT code (12 atoms): 42 s on 16 vCPUs (AMD EPYC).", "HSE06 single point, with a search for lower electronic states, in the DFT code, 3 runs (360 atoms): 204 to 214 s each on one H100.", "HSE06 band edges of the perfect crystal (12 atoms): 14 s on 16 vCPUs (AMD EPYC).", "r²SCAN electronic permittivity of the perfect crystal (12 atoms): 29 s on 16 vCPUs (AMD EPYC).", "DD-PBE0 stresses of the perfect crystal, for its lattice, in the DFT code (12 atoms): 34 s on 16 vCPUs (AMD EPYC).", "DD-PBE0 single point, with a search for lower electronic states, in the DFT code, 2 runs (360 atoms): 234 to 236 s each on one H100.", "DD-PBE0 single point, with a search for lower electronic states, in the DFT code (360 atoms): 213 s on one H200.", "DD-PBE0 band edges of the perfect crystal (12 atoms): 16 s on 16 vCPUs (AMD EPYC).", "PBEsol stresses of the perfect crystal, for its lattice, in the DFT code (12 atoms): 10 s on 16 vCPUs (AMD EPYC).", "PBEsol single point, with a search for lower electronic states, in the DFT code, 2 runs (360 atoms): 33 to 38 s each on one H100.", "PBEsol single point, with a search for lower electronic states, in the DFT code (360 atoms): 30 s on one H200.", "PBEsol band edges of the perfect crystal (12 atoms): 4 s on 16 vCPUs (AMD EPYC)."]}